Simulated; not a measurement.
{"property": "segregation of a dopant, solute or vacancy to a planar fault", "host": "Mo", "host_structure": "bcc", "fault": "coherent twin boundary on (1 1 2)", "guest": "Pb on a site of Mo", "series": ["Guests on sites of Mo at the coherent twin boundary on (1 1 2) in bcc Mo"], "definition": "A segregation energy is that of the cell with the guest at a site, less that with it at the reference, 9.0 Å from the fault's middle. A negative one means that the fault binds the guest. The crystal is mirrored across the boundary.", "method": "r²SCAN, with plane waves and PAW, in a fixed periodic cell of 168 sites, in which the faults lie 18 Å apart and the guest 8.9 Å from its images. The learned potential PET-MAD, which knows no charge, relaxed 15 starts, with the guest or its neighbours pushed off each site. r²SCAN relaxed every atom, from each ideal site, keeping each start's symmetry, with each grain's centre held sideways, and also the joint centre of the two twin planes. The plane waves faded out smoothly about a cutoff of 450 eV, with Gaussian smearing of 0.2 eV, and energies are taken to zero width. It was relaxed on 4×4×1 k-points, and its energy is on 7×7×2. The DFT code's search for lower electronic states ran on each final structure, on the coarser mesh, and included magnetic ones. PBEsol and RPBE repeated the main sites as single points on r²SCAN's structures, at 300 and 300 eV. The structures were scaled by 0.993 for PBEsol and 1.008 for RPBE, which brings the pure host to that functional's own volume. There is no spin–orbit coupling, and no vibration or temperature. Neighbours are listed out to 3.33 Å, or to 1.22 times the nearest one's distance if that is more.", "known_errors": "These segregation energies haven't been checked against measurements. Wider or longer cells, or denser k-meshes, moved the energies of ten substitutional solutes in nonmagnetic elemental metals by 0.005 eV (5%) on average, and at most by 0.02. Larger cells weren't tried in compounds. A search with three times the starts and no symmetry changed one of 13 cases drawn at random, none of them an interstitial, by over 0.01 eV. That was Ni in TiN, by 0.06, which can leave its site in several directions. A metal's expansion is an estimate, corrected by the finer mesh's stress and a guessed stiffness, and can differ by 0.05 Å from its relaxed structure's.", "segregation_energy_on_the_site_nearest_the_fault's_middle_eV": {"r2SCAN": -0.356, "PBEsol": -0.332, "RPBE": -0.334}, "agreement": "The methods agree on the sign. They span 0.024, or 7% of their mean size.", "lowest_site_near_the_fault": {"height_ang": -1.36, "segregation_energy_eV": {"r2SCAN": -0.36, "PBEsol": -0.336, "RPBE": -0.334}}, "sites": [{"height_ang": 0.0, "segregation_energy_eV": {"r2SCAN": -0.356, "PBEsol": -0.332, "RPBE": -0.334}, "r2SCAN": {"without_the_guest": {"neighbours_ang": "2 Mo at 2.729, 2 Mo at 2.762, 4 Mo at 2.767, 4 Mo at 3.171, 2 Mo at 3.186", "bader_charge_e": 0.0}, "neighbours_ang": "1 Mo at 2.825, 2 Mo at 2.833, 4 Mo at 2.864, 1 Mo at 2.879, 4 Mo at 3.144, 2 Mo at 3.246", "move_off_the_site_ang": 0.05, "bader_charge_e": -0.4, "segregation_on_the_coarser_mesh_eV": -0.367}}, {"height_ang": -1.36, "segregation_energy_eV": {"r2SCAN": -0.36, "PBEsol": -0.336, "RPBE": -0.334}, "r2SCAN": {"without_the_guest": {"neighbours_ang": "1 Mo at 2.698, 3 Mo at 2.711, 2 Mo at 2.729, 2 Mo at 2.767, 1 Mo at 3.130, 2 Mo at 3.143, 2 Mo at 3.171", "bader_charge_e": -0.02}, "neighbours_ang": "1 Mo at 2.761, 2 Mo at 2.810, 1 Mo at 2.830, 1 Mo at 2.839, 3 Mo at 2.860, 1 Mo at 3.140, 2 Mo at 3.149, 2 Mo at 3.163", "move_off_the_site_ang": 0.06, "bader_charge_e": -0.4, "segregation_on_the_coarser_mesh_eV": -0.385}}, {"height_ang": -2.61, "segregation_energy_eV": {"r2SCAN": -0.027}, "r2SCAN": {"without_the_guest": {"neighbours_ang": "2 Mo at 2.711, 1 Mo at 2.719, 2 Mo at 2.729, 2 Mo at 2.734, 1 Mo at 2.762, 4 Mo at 3.143, 1 Mo at 3.150, 1 Mo at 3.186", "bader_charge_e": 0.01}, "neighbours_ang": "2 Mo at 2.810, 1 Mo at 2.818, 1 Mo at 2.824, 1 Mo at 2.834, 3 Mo at 2.841, 2 Mo at 3.122, 2 Mo at 3.148, 1 Mo at 3.182, 1 Mo at 3.202", "move_off_the_site_ang": 0.03, "bader_charge_e": -0.4, "segregation_on_the_coarser_mesh_eV": -0.049}}, {"height_ang": -7.75, "segregation_energy_eV": {"r2SCAN": 0.014}, "r2SCAN": {"without_the_guest": {"neighbours_ang": "7 Mo at 2.728, 1 Mo at 2.735, 6 Mo at 3.150", "bader_charge_e": 0.0}, "neighbours_ang": "2 Mo at 2.821, 5 Mo at 2.826, 1 Mo at 2.830, 4 Mo at 3.149, 2 Mo at 3.157", "move_off_the_site_ang": 0.01, "bader_charge_e": -0.39, "segregation_on_the_coarser_mesh_eV": 0.003}}, {"height_ang": -9.04, "role": "the reference", "stands_at_eV": 0.0, "r2SCAN": {"without_the_guest": {"neighbours_ang": "8 Mo at 2.728, 6 Mo at 3.150", "bader_charge_e": 0.0}, "neighbours_ang": "2 Mo at 2.819, 6 Mo at 2.825, 4 Mo at 3.148, 2 Mo at 3.159", "move_off_the_site_ang": 0.0, "bader_charge_e": -0.39}}], "relaxation_volume_at_the_reference_from_the_cell's_pressure_r2SCAN_ang3": 6.4, "clean_fault_r2SCAN": {"energy_mJ_per_m2": 637, "expansion_along_the_normal_ang": 0.07, "volume_for_each_site_ang3": 15.7}, "perfect_crystal_r2SCAN": {"space_group": "Im-3m (229)", "unstrained_cell_to_which_the_indices_refer": {"a_ang": 3.151, "b_ang": 3.151, "c_ang": 3.151, "alpha": 90.0, "beta": 90.0, "gamma": 90.0}, "bulk_modulus_at_fixed_shape_and_sites_GPa": 272}, "structures_r2SCAN": {"about": "The atoms are those nearest the guest, in Å from it, with z along the fault's normal.", "cell_ang": [[0.0, -8.912, 0.0], [8.186, 4.456, 0.0], [0.0, 0.0, 36.151]], "at_a_height_of_0.0_ang": ["Pb 0.000 0.000 0.000", "Mo -2.825 0.000 0.000", "Mo -0.855 0.000 -2.701", "Mo -0.855 0.000 2.701", "Mo 1.015 -2.281 -1.403", "Mo 1.015 -2.281 1.403", "Mo 1.015 2.281 -1.403", "Mo 1.015 2.281 1.403", "Mo 2.879 0.000 0.000", "Mo -1.755 2.225 -1.361", "Mo -1.755 2.225 1.361", "Mo -1.755 -2.225 -1.361", "Mo -1.755 -2.225 1.361", "Mo 1.884 0.000 -2.643", "Mo 1.884 0.000 2.643", "Mo -3.590 0.000 -2.628", "Mo -3.590 0.000 2.628", "Mo 0.063 4.456 0.000", "Mo 0.077 -2.239 -3.931", "Mo 0.077 -2.239 3.931", "Mo 0.077 2.239 -3.931", "Mo 0.077 2.239 3.931", "Mo 3.718 -2.219 -1.370", "Mo 3.718 -2.219 1.370", "Mo 3.718 2.219 -1.370", "Mo 3.718 2.219 1.370"], "at_the_reference": ["Pb 0.000 0.000 0.000", "Mo 2.819 0.000 -0.005", "Mo -2.819 0.000 0.005", "Mo -0.942 2.304 1.335", "Mo 0.942 2.304 -1.335", "Mo -0.942 -2.304 1.335", "Mo 0.942 -2.304 -1.335", "Mo -0.933 0.000 -2.667", "Mo 0.933 0.000 2.667", "Mo -1.820 2.220 -1.290", "Mo 1.820 2.220 1.290", "Mo -1.820 -2.220 -1.290", "Mo 1.820 -2.220 1.290", "Mo -1.816 0.000 2.585", "Mo 1.816 0.000 -2.585", "Mo 0.000 -4.456 0.000", "Mo -3.645 -2.231 1.301", "Mo 3.645 2.231 -1.301", "Mo -3.645 2.231 1.301", "Mo 3.645 -2.231 -1.301", "Mo 3.656 0.000 2.592", "Mo -3.656 0.000 -2.592", "Mo 0.003 2.239 3.891", "Mo -0.003 2.239 -3.891", "Mo 0.003 -2.239 3.891", "Mo -0.003 -2.239 -3.891"]}, "run_times": ["r²SCAN relaxation of the perfect crystal, in the DFT code (1 atoms): 13 s on 8 vCPUs (AMD EPYC).", "a search of a boundary's structures on the learned potential PET-MAD (28 atoms): 36 s on 16 vCPUs (Intel Xeon).", "r²SCAN relaxation of a fault, with single points of it and of the perfect crystal, in the DFT code, in which at least one calculation stopped for want of memory (28 atoms): 1,728 s on 16 vCPUs (AMD EPYC).", "a search of a guest's sites and forms on the learned potential PET-MAD (168 atoms): 58 s on 16 vCPUs (AMD EPYC).", "r²SCAN runs of the wide cell without a guest, in the DFT code, 2 runs (168 atoms): 232 to 1,948 s each on 16 vCPUs (AMD EPYC).", "r²SCAN relaxation and single point of a guest at one site, in the DFT code, 5 runs (168 atoms): 1,788 to 2,043 s each on 32 vCPUs (AMD EPYC, Intel Xeon).", "PBEsol search for the perfect crystal's volume, in the DFT code (1 atoms): 5 s on 8 vCPUs (AMD EPYC).", "PBEsol single points on r²SCAN's structures, in the DFT code, 3 runs (168 atoms): 1,207 to 1,322 s each on 16 vCPUs (AMD EPYC).", "RPBE search for the perfect crystal's volume, in the DFT code (1 atoms): 6 s on 8 vCPUs (AMD EPYC).", "RPBE single points on r²SCAN's structures, in the DFT code, 3 runs (168 atoms): 947 to 1,423 s each on 16 vCPUs (AMD EPYC)."]}